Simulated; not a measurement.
{"property": "energy of slip along a plane", "host": "V2AlC", "host_structure": "MAX-phase", "slip": "slip by 1/3[1 1 -2 0] on (0 0 0 1)", "series": ["The slip by 1/3[1 1 -2 0] on (0 0 0 1) in MAX-phase crystals", "Slip in MAX-phase V2AlC"], "definition": "It's the generalised stacking-fault energy: the excess over the perfect crystal, for each unit of area, as the crystal above a plane slips on that below. Its highest value is the unstable fault energy, and isn't a dislocation's Peierls barrier. On the straight path the atoms and the cell relax only along the normal. Its second half mirrors its first. On the free path they also relax sideways, at right angles to the vector. No atom relaxes along the vector, and the plane keeps its smallest cell, so a lower route may exist. This slip was chosen for its wide gap and short vector, and needn't be one that the crystal uses. Where the plane has unlike gaps between its layers of atoms, the curve is for one of them, which the structure shows.", "method": "r²SCAN, with plane waves and PAW, in a leaning periodic cell of 16 atoms with no vacuum, and one slip plane in its 26 Å. The learned potential PET-MAD mapped 121 shifts, up to 1.0 Å to either side of the straight path, in each of 2 gaps between atomic planes, and chose the gap. Its lowest route gave the free path's starts. The plane waves faded out smoothly about a cutoff of 390 eV, with Gaussian smearing of 0.2 eV, and energies are taken to zero width. It was relaxed on 11×11×1 (generalised) k-points, and its energy is on 19×19×2 (generalised). The DFT code's search for lower electronic states ran on each final structure, and included magnetic ones. PBEsol, RPBE and LDA repeated the highest points as single points on r²SCAN's structures, at 390, 390 and 390 eV. The structures were scaled by 0.995 for PBEsol, 1.010 for RPBE and 0.988 for LDA, which brings the pure host to that functional's own volume. There is no spin–orbit coupling, and no vibration or temperature. Neighbours are listed out to 2.45 Å, or to 1.22 times the nearest one's distance if that is more.", "known_errors": "The energy of slip hasn't been checked against measurements. Cells half as long again moved six curves' tops by 0.3% on average. A search on a wider grid, with about four times the points, found no lower unbroken path for any of 20 curves drawn at random.", "doubts": ["Some of these results are doubtful; see the notes after them."], "geometry_r2SCAN": {"vector_in_the_printed_cells_ang": [-2.886, 0.0, 0.0], "its_length_ang": 2.886, "gap_between_the_atomic_planes_ang": 2.157}, "straight_path": {"highest_energy_mJ_per_m2": {"r2SCAN": 1783, "PBEsol": 1740, "RPBE": 1567, "LDA": 1813}, "agreement": "The methods agree on the sign. They span 246, or 14% of their mean size.", "its_share_of_the_vector": 0.5, "steepest_slope_r2SCAN_GPa": 19.66, "curve_r2SCAN": {"share_of_the_vector": [0.1, 0.2, 0.3, 0.4, 0.5], "energy_mJ_per_m2": [186, 656, 1208, 1619, 1783], "restoring_stress_GPa": [12.28, 18.85, 17.68, 10.3, 0.0], "expansion_along_the_normal_ang": [0.02, 0.1, 0.2, 0.27, 0.3], "shortest_distance_across_the_plane_ang": ["V–Al 2.61", "V–Al 2.56", "V–Al 2.56", "V–Al 2.57", "V–Al 2.58"]}, "at_the_highest_point_r2SCAN": {"on_the_coarser_mesh_mJ_per_m2": 1799, "nearest_inequivalent_atoms": [{"element": "V", "height_ang": -3.45, "neighbours_ang": "3 C at 2.018"}, {"element": "C", "height_ang": -2.31, "neighbours_ang": "3 V at 1.991, 3 V at 2.018"}, {"element": "V", "height_ang": -1.22, "neighbours_ang": "3 C at 1.991"}, {"element": "Al", "height_ang": 1.22, "neighbours_ang": "1 V at 2.582, 3 V at 2.752, 6 Al at 2.886"}, {"element": "V", "height_ang": 3.41, "neighbours_ang": "3 C at 2.003"}, {"element": "C", "height_ang": 4.52, "neighbours_ang": "3 V at 2.003, 3 V at 2.014"}], "cell_ang": [[2.886, 0.0, 0.0], [1.443, 2.499, 0.0], [-1.443, 0.0, 26.542]], "atoms_ang": ["Al 2.886 1.666 1.032", "V 1.443 0.833 3.187", "C 0.000 0.000 4.311", "V 2.886 1.666 5.434", "Al 1.443 0.833 7.588", "V 2.886 1.666 9.751", "C 0.000 0.000 10.890", "V 1.443 0.833 11.980", "Al 1.443 1.666 14.425", "V 0.000 0.833 16.615", "C 1.443 0.000 17.726", "V 1.443 1.666 18.857", "Al 0.000 0.833 21.017", "V 1.443 1.666 23.171", "C 1.443 0.000 24.295", "V 0.000 0.833 25.419"]}}, "free_path": {"highest_energy_mJ_per_m2": {"r2SCAN": 1079, "PBEsol": 1011, "RPBE": 927, "LDA": 1050}, "agreement": "The methods agree on the sign. They span 152, or 15% of their mean size.", "its_share_of_the_vector": 0.44, "curve_r2SCAN": {"share_of_the_vector": [0.1, 0.2, 0.3, 0.4, 0.44, 0.5, 0.6, 0.7, 0.8, 0.9], "energy_mJ_per_m2": [179, 579, 939, 1070, 1079, 1074, 1070, 939, 579, 179], "restoring_stress_GPa": [11.42, 14.6, 8.24, 1.46, -0.56, 0.0, -1.46, -8.23, -14.6, -11.42], "expansion_along_the_normal_ang": [0.02, 0.08, 0.14, 0.16, 0.15, 0.14, 0.16, 0.14, 0.08, 0.02], "move_to_the_side_ang": [-0.04, -0.14, -0.34, -0.58, -0.7, -0.82, -0.58, -0.34, -0.14, -0.04], "largest_moment_muB": [0.0, 0.0, 0.0, 0.0, 0.2, 0.25, 0.0, 0.0, 0.0, 0.0], "shortest_distance_across_the_plane_ang": ["V–Al 2.62", "V–Al 2.61", "V–Al 2.66", "V–Al 2.73", "V–Al 2.76", "V–Al 2.81", "V–Al 2.73", "V–Al 2.66", "V–Al 2.61", "V–Al 2.62"]}, "at_the_highest_point_r2SCAN": {"on_the_coarser_mesh_mJ_per_m2": 1096, "nearest_inequivalent_atoms": [{"element": "V", "height_ang": -3.37, "neighbours_ang": "3 C at 2.011", "moment_muB": 0.0}, {"element": "C", "height_ang": -2.25, "neighbours_ang": "3 V at 2.003, 3 V at 2.011", "moment_muB": -0.0}, {"element": "V", "height_ang": -1.14, "neighbours_ang": "3 C at 2.003", "moment_muB": 0.15}, {"element": "Al", "height_ang": 1.14, "neighbours_ang": "1 V at 2.741, 1 V at 2.762, 1 V at 2.768, 2 V at 2.777, 6 Al at 2.886, 1 V at 2.938", "moment_muB": 0.04}, {"element": "V", "height_ang": 3.34, "neighbours_ang": "3 C at 2.002", "moment_muB": 0.2}, {"element": "C", "height_ang": 4.45, "neighbours_ang": "3 V at 2.002, 3 V at 2.012", "moment_muB": -0.0}], "cell_ang": [[2.886, 0.0, 0.0], [1.443, 2.499, 0.0], [-1.27, 0.699, 26.388]], "atoms_ang": ["Al 2.886 1.652 1.005", "V 1.443 0.819 3.159", "C 1.443 2.484 4.283", "V 2.886 1.652 5.407", "Al 1.443 0.819 7.561", "V 2.886 1.653 9.721", "C 1.443 2.486 10.847", "V 1.443 0.817 11.959", "Al 1.616 2.389 14.231", "V 0.173 1.516 16.437", "C 1.616 0.685 17.548", "V 1.616 2.351 18.675", "Al 0.173 1.517 20.837", "V 1.616 2.350 22.991", "C 1.616 0.684 24.114", "V 0.173 1.517 25.238"]}}, "perfect_crystal_r2SCAN": {"space_group": "P6_3/mmc (194)", "unstrained_cell_to_which_the_indices_refer": {"a_ang": 2.886, "b_ang": 2.886, "c_ang": 13.119, "alpha": 90.0, "beta": 90.0, "gamma": 120.0}, "bulk_modulus_at_fixed_shape_and_sites_GPa": 217, "atoms": [{"element": "Al", "neighbours_ang": "6 V at 2.725, 6 Al at 2.886"}, {"element": "V", "neighbours_ang": "3 C at 2.009"}, {"element": "C", "neighbours_ang": "6 V at 2.009"}]}, "notes_on_the_results": {"doubts": ["r²SCAN gave atoms moments of up to 0.25 μB, though the host isn't a magnet. It tends to overstate metals' magnetism."]}, "run_times": ["r²SCAN relaxation of the perfect crystal, in the DFT code (8 atoms): 49 s on 8 vCPUs (AMD EPYC).", "a search of paths of slip on the learned potential PET-MAD (16 atoms): 27 s on 16 vCPUs (Intel Xeon).", "r²SCAN single points of the perfect crystal, in the DFT code (16 atoms): 59 s on 8 vCPUs (AMD EPYC).", "r²SCAN relaxations and single points along a slip, in the DFT code, 4 runs (16 atoms): 218 to 1,051 s each on 16 vCPUs (AMD EPYC).", "PBEsol search for the perfect crystal's volume, in the DFT code (8 atoms): 16 s on 8 vCPUs (AMD EPYC).", "PBEsol single points on r²SCAN's structures, in the DFT code (16 atoms): 127 s on 16 vCPUs (AMD EPYC).", "RPBE search for the perfect crystal's volume, in the DFT code (8 atoms): 19 s on 8 vCPUs (AMD EPYC).", "RPBE single points on r²SCAN's structures, in the DFT code (16 atoms): 176 s on 16 vCPUs (AMD EPYC).", "LDA search for the perfect crystal's volume, in the DFT code (8 atoms): 15 s on 8 vCPUs (AMD EPYC).", "LDA single points on r²SCAN's structures, in the DFT code (16 atoms): 99 s on 16 vCPUs (AMD EPYC)."]}